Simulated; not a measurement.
{"material": "P6₃/mmc ZrNi₃(10-10) on I-42d MgSiAs₂(110)", "family": "metals on semiconductors and insulators", "design": {"substrate": "MgSiAs2", "film": "ZrNi3", "fit": 1}, "method": "One abrupt interface between two stoichiometric slabs in vacuum, at 0 K, with the film strained to the substrate. Indices are on the axes of each space group's standard setting. Each crystal was relaxed beforehand in r²SCAN+rVV10 in VASP. The learned potential PET-MAD ranked its faces and endings, and with D3 chose the arrangement, and but for magnetic metals and some other magnets set the film's thinning and inner displacements and each slab's far face, which DFT holds as they are. r²SCAN+rVV10 in our DFT code (PAW, 480 eV, dipole correction) relaxed up to 6 Å on each side of the interface, and the same atoms of each slab alone, for up to three pairs of endings. The values are those of the pair with the highest work of separation less the cost of its two cuts, which is the potential's less what the bare slabs gain in DFT. Band edges are those of the unstrained bulk crystals in HSE06, plus any spin–orbit shift from r²SCAN in VASP, lined up by the atoms' potentials in each slab's middle, and followed to the interface along any field there.", "check_against_measurements": {"summary": "The barriers were compared with published measurements on 249 pairs, whatever face was measured and with a pair's two barriers related by its measured gap, and were 0.45 eV off for electrons and 0.53 for holes (root mean square), with the largest misses on wide gaps. Their differences between two substrates under one metal beat predicting none, though for electrons only narrowly without the gaps of over 5 eV, but those between two metals on one substrate didn't: they were 0.44 eV off against 0.38, though 70% of those measured at 0.2 eV or more had the right sign. The works were compared with those of 62 pairs, mostly from liquid drops on ceramics or glass and then raised by 28% (the median by which the solid metals' calculated surface energies exceed their liquids' measured surface tensions), and were 0.76 J/m² too high on average, most of all on nitrides, SiC and diamond, and their differences were worse than predicting none (1.04 against 0.54 J/m²). The dipole is unchecked. Where two metals' barriers were calculated to differ by 0.65 eV or more, the measured difference was typically a third of that, so a ranking of metals is the calculation's, and may not hold in real contacts. The 25 electron barriers that were calculated at 0.6 eV or less, with 1.5 eV or more for holes, were 0.5 eV too low on average. About a fifth of the library was added after this comparison: most of its magnets, ordered alloys and semimetals, every crystal of over 24 atoms, and those with Pr, Nd or a noble gas. Eleven electron barriers with those metals, seven of them Cr's, were then 0.77 eV off, or 0.43 without Cr on BN, which was 2.2 eV too low. Three more were stopped unfinished.", "properties": {"electron barrier": {"bar": "missed, with an error in a change of substrate of 0.63 eV, against a bar of 0.40 and 1.31 for predicting no change", "least_change_taken_as_resolved": "0.65 eV"}, "hole barrier": {"bar": "missed, with an error in a change of substrate of 0.80 eV, against a bar of 0.40 and 1.71 for predicting no change", "least_change_taken_as_resolved": "0.8 eV"}}, "failed": {"a barrier's change between two metals on one substrate": "an error of 0.44 eV, against a bar of 0.40 and 0.38 for predicting no change", "work of separation": "an error in a change of 1.04 J/m², against a bar of 0.45 and 0.54 for predicting no change"}}, "known_limit": "Against measurements of liquid metals on crystals with a gap, this method's works of separation did worse than predicting no change. They are those of ideal, clean faces, and can be many times the measured ones, above all on diamond, SiC and nitrides. Our DFT code often warns that a k-mesh, which is shifted off Γ, lacks the crystal's symmetry. For 107 bulk crystals with that warning, the HSE06 gaps were within 0.1 eV of VASP's. Its effect on the slabs is untested.", "warnings": ["Nothing tests how far the two crystals would react in time, or whether this interface could be grown. Other faces, endings or oxygen contents can give very different values."], "substrate": {"formula": "MgSiAs2", "space_group": "I-42d", "lattice_lengths_A": [5.901, 5.901, 10.67], "face": "(110)", "cells_in_the_ending": 1, "outer_planes_before_relaxing": "MgSiAs, As at 0.3 Å, MgSiAs at 2.2 Å, As at 2.4 Å", "on_the_relaxed_bare_face": "each element's outermost atom lies at a depth of 0.0 Å for As, 0.8 Å for Mg and 0.9 Å for Si", "hse06_gap_eV": 1.76, "r2scan_rvv10_gap_without_spin_orbit_coupling_eV": 1.47, "spin_orbit_coupling_included": true, "bare_ionisation_energy_eV": 5.51, "bare_electron_affinity_eV": 3.75}, "film": {"formula": "ZrNi3", "space_group": "P6_3/mmc", "lattice_lengths_A": [5.248, 5.248, 4.263], "face": "(10-10)", "cells_in_the_ending": 1, "outer_planes_before_relaxing": "Ni₂, ZrNi at 0.8 Å, ZrNi at 2.4 Å", "on_the_relaxed_bare_face": "each element's outermost atom lies at a depth of 0.0 Å for Ni and 0.8 Å for Zr", "note": "The lattice lengths are the unstrained crystal's, and the bare levels the strained film's.", "bare_work_function_eV": 4.9}, "fit": "2 cells of ZrNi₃(10-10) on 1 of MgSiAs₂(110), with [1-21-3] along [1-11], in 44.5 Å² and 92 atoms; the film is strained by +1.7% and −2.1% in the plane and +0.5% along its normal", "values": {"electron_barrier_eV": 0.74, "hole_barrier_eV": 1.02, "work_of_separation_J_per_m2": 2.74, "shortest_distance_across_A": 2.22, "interface_dipole_eV": 0.41}, "standard_errors": {}, "definitions": {"electron_barrier_eV": "The substrate's conduction edge less the Fermi level.", "hole_barrier_eV": "The Fermi level less the substrate's valence edge.", "work_of_separation_J_per_m2": "The energy to part the interface into two relaxed slabs, with the film still strained.", "shortest_distance_across_A": "The shortest distance between an atom of the substrate and one of the film.", "interface_dipole_eV": "How far joining raises the film's levels against the substrate's, from where a common vacuum level puts them."}, "search": ["the learned potential PET-MAD, with D3's dispersion, relaxed 32 placings of 2 pairs of endings, and has a work of separation of 2.97 J/m² for this one", "MgSiAs₂ ends, before relaxing and in one cell of its face, in MgSiAs, As at 0.3 Å, MgSiAs at 2.2 Å, As at 2.4 Å", "ZrNi₃ ends, before relaxing and in one cell of its face, in Ni₂, ZrNi at 0.8 Å, ZrNi at 2.4 Å"], "other_endings": ["in the same DFT with ZrNi₃ ending in ZrNi, Ni₂ at 0.8 Å, Ni₂ at 2.2 Å, ZrNi at 3.0 Å, which ranks 0.19 J/m² behind: electron barrier 0.76 eV, hole barrier 1.00 eV, dipole −0.57 eV and work of separation 2.46 J/m², with a bare work function of 3.94 eV for ZrNi₃ and Ni–Si nearest across (its joined cell's furthest atom, of Si, moved 0.31 Å)"], "bonding": "shortest distance across 2.22 Å (Ni–Si, the film's atom first); contacts within 1.17 times their covalent radii and 0.7 Å of both atoms' shortest: Ni–Si 9.0 per nm² at 2.22–2.50 Å, Ni–As 9.0 per nm² at 2.27–2.32 Å, Ni–Mg 9.0 per nm² at 2.58–2.93 Å, Zr–As 4.5 per nm² at 2.80–2.82 Å, Zr–Mg 2.2 per nm² at 3.13 Å", "structure": {"cell_A": [[6.773, 0.0, 0.0], [-1.632, 6.573, 0.0], [0.0, 0.0, 50.4]], "symbols": "As Mg Si As As Mg Si As As Mg Si As As Mg Si As As Mg Si As As Mg Si As As Mg Si As As Mg Si As As Mg Si As As Mg Si As As Mg Si As Ni Ni Ni Zr Zr Ni Ni Ni Ni Ni Ni Zr Zr Ni Ni Ni Ni Ni Ni Zr Zr Ni Ni Ni Ni Ni Ni Zr Zr Ni Ni Ni Ni Ni Ni Zr Zr Ni Ni Ni Ni Ni Ni Zr Zr Ni Ni Ni", "substrate_atoms": 44, "positions_from_the_learned_potential_A": [[2.39, 0.63, 7.64], [2.84, 3.06, 8.42], [-1.13, 6.44, 8.52], [5.25, 4.17, 8.07], [5.78, 0.91, 9.96], [3.32, 0.01, 10.05], [-0.79, 3.27, 10.13], [1.44, 4.01, 10.36], [4.84, 3.98, 12.09], [5.12, 6.57, 12.24], [2.59, 3.29, 12.27], [2.43, 0.93, 12.38], [1.61, 4.23, 14.18], [-0.82, 3.29, 14.33], [3.39, -0.0, 14.33], [5.63, 0.7, 14.48], [2.24, 0.7, 16.27], [2.57, 3.29, 16.42], [0.0, 0.0, 16.42], [5.0, 4.23, 16.57], [5.81, 0.94, 18.35], [1.75, 6.57, 18.5], [-0.82, 3.29, 18.5], [1.43, 3.99, 18.65], [4.81, 3.99, 20.44], [0.0, 0.0, 20.59], [2.57, 3.29, 20.59], [2.43, 0.94, 20.74], [1.61, 4.23, 22.52], [-0.82, 3.29, 22.68], [3.39, -0.0, 22.68], [5.63, 0.7, 22.83], [2.24, 0.69, 24.59], [2.58, 3.26, 24.79], [6.77, 0.02, 24.75], [4.99, 4.25, 24.94], [5.79, 0.98, 26.64], [1.77, 6.45, 26.73], [-0.76, 3.34, 26.84], [1.49, 3.89, 27.09], [5.21, 4.0, 28.99], [6.7, 0.26, 28.9], [1.82, 3.25, 29.39], [2.88, 0.98, 28.97], [4.76, 1.33, 42.76], [-1.38, 6.13, 42.76], [2.51, 0.44, 42.17], [2.98, 5.37, 42.05], [-0.41, 5.37, 40.55], [5.89, 0.44, 40.42], [2.02, 6.12, 39.71], [3.93, 4.62, 39.71], [-1.55, 6.26, 38.3], [4.93, 1.2, 38.3], [2.98, 5.37, 37.6], [2.51, 0.44, 37.5], [5.89, 0.44, 35.96], [3.79, 2.09, 35.86], [4.1, 4.49, 35.18], [1.84, 6.27, 35.14], [4.7, 1.36, 33.71], [-1.33, 6.09, 33.75], [5.09, 3.73, 33.13], [3.03, 5.41, 32.94], [-0.55, 5.23, 31.32], [5.86, 0.45, 31.31], [1.8, 6.29, 30.8], [3.44, 4.8, 30.15], [0.56, 4.62, 42.76], [2.82, 2.84, 42.76], [5.08, 3.73, 42.17], [0.41, 2.09, 42.05], [3.79, 2.09, 40.55], [1.69, 3.73, 40.42], [-0.55, 2.84, 39.71], [1.36, 1.34, 39.71], [2.66, 2.97, 38.3], [0.72, 4.49, 38.3], [0.41, 2.09, 37.6], [5.08, 3.73, 37.5], [1.69, 3.73, 35.96], [-0.41, 5.37, 35.86], [1.55, 1.2, 35.15], [-0.72, 2.97, 35.19], [0.58, 4.62, 33.72], [2.81, 2.86, 33.69], [2.49, 0.46, 32.99], [0.35, 2.04, 32.99], [3.95, 2.31, 31.19], [1.67, 3.77, 31.52], [-0.28, 2.71, 30.38], [1.45, 1.22, 30.77]], "relaxed_positions_A": [[2.39, 0.63, 7.64], [2.84, 3.06, 8.42], [-1.13, 6.44, 8.52], [5.25, 4.17, 8.07], [5.78, 0.91, 9.96], [3.32, 0.01, 10.05], [-0.79, 3.27, 10.13], [1.44, 4.01, 10.36], [4.84, 3.98, 12.09], [5.12, 6.57, 12.24], [2.59, 3.29, 12.27], [2.43, 0.93, 12.38], [1.61, 4.23, 14.18], [-0.82, 3.29, 14.33], [3.39, 0.0, 14.33], [5.63, 0.7, 14.48], [2.24, 0.7, 16.27], [2.57, 3.29, 16.42], [0.0, 0.0, 16.42], [5.0, 4.23, 16.57], [5.81, 0.94, 18.35], [1.75, 6.57, 18.5], [-0.82, 3.29, 18.5], [1.43, 3.99, 18.65], [4.81, 3.99, 20.44], [0.0, 0.0, 20.59], [2.57, 3.29, 20.59], [2.43, 0.94, 20.74], [1.61, 4.23, 22.52], [-0.82, 3.29, 22.68], [3.39, 0.0, 22.68], [5.63, 0.7, 22.83], [2.24, 0.69, 24.6], [2.58, 3.26, 24.8], [6.77, 0.01, 24.75], [4.99, 4.25, 24.93], [5.77, 0.97, 26.64], [1.75, 6.43, 26.75], [-0.77, 3.33, 26.84], [1.49, 3.86, 27.11], [5.22, 3.99, 29.0], [6.74, 0.28, 28.9], [1.83, 3.26, 29.41], [2.89, 0.96, 29.0], [4.77, 1.35, 42.79], [-1.37, 6.15, 42.79], [2.51, 0.46, 42.19], [2.98, 5.39, 42.08], [-0.4, 5.39, 40.57], [5.9, 0.46, 40.44], [2.02, 6.14, 39.74], [3.94, 4.64, 39.74], [-1.54, 6.28, 38.33], [4.93, 1.22, 38.33], [2.98, 5.39, 37.62], [2.51, 0.46, 37.52], [5.9, 0.46, 35.98], [3.8, 2.1, 35.88], [4.1, 4.51, 35.22], [1.84, 6.28, 35.17], [4.71, 1.38, 33.73], [-1.33, 6.11, 33.77], [5.09, 3.74, 33.18], [3.04, 5.41, 32.96], [-0.57, 5.22, 31.34], [5.86, 0.48, 31.33], [1.78, 6.27, 30.84], [3.45, 4.8, 30.17], [0.56, 4.63, 42.79], [2.83, 2.86, 42.79], [5.08, 3.75, 42.19], [0.41, 2.11, 42.08], [3.8, 2.11, 40.57], [1.7, 3.75, 40.44], [-0.55, 2.85, 39.74], [1.37, 1.36, 39.74], [2.66, 2.99, 38.33], [0.73, 4.5, 38.33], [0.41, 2.11, 37.62], [5.08, 3.75, 37.52], [1.7, 3.75, 35.98], [-0.4, 5.39, 35.88], [1.56, 1.21, 35.18], [-0.71, 2.98, 35.23], [0.57, 4.64, 33.74], [2.83, 2.87, 33.72], [2.5, 0.48, 33.01], [0.35, 2.07, 33.01], [3.96, 2.32, 31.2], [1.66, 3.79, 31.56], [-0.26, 2.71, 30.37], [1.46, 1.22, 30.81]], "largest_force_eV_per_A": 0.009}, "run_times": ["structure search with the learned potential PET-MAD and D3 (92 atoms): 247 s on 16 vCPUs (AMD EPYC).", "r²SCAN+rVV10 potentials and edges of a bulk crystal in our DFT code (8 atoms): 14 s on 16 vCPUs (Intel Xeon).", "HSE06 band edges of a bulk crystal in our DFT code (8 atoms): 16 s on 16 vCPUs (AMD EPYC).", "r²SCAN+rVV10 relaxation of a slab in our DFT code, 5 runs (44 to 92 atoms): 86 to 758 s each on 16 vCPUs (AMD EPYC, Intel Xeon).", "r²SCAN+rVV10 single point of a slab in our DFT code, 5 runs (44 to 92 atoms): 83 to 512 s each on 16 vCPUs (Intel Xeon)."]}